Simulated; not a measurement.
{"formula": "Cm2Sn2O7", "space_group": "Fd-3m", "property": "orbital make-up of the electronic states", "method": {"name": "r²SCAN, with Löwdin's projections of the states", "program": "our DFT code", "known_error": "In our tests on 61 crystals, our DFT code and VASP agreed within 0.05 eV on a centre and 1 point on a share nine times in ten, but another choice of orbitals often changes a share by 10 to 60% of itself, and typically moves a centre by 0.1 eV, or by 0.3 for an early metal's d and 0.7 for a metal's p."}, "notes": ["Our DFT code projects the states on free atoms' orbitals, made orthogonal by Löwdin's method, and our own script averages over energy, so counts and shares are approximate.", "A shell's centre is the mean energy of the middle 80% of its filled states, over all its element's atoms, and its marks are the means around their 10% and 90% points. Its count includes its share of the bonds, so a formally empty shell has one too.", "What a shell has below the lowest energy that is counted, as in the 2s bands of N, O and F, is left out, so its count can be short.", "Energies are from the valence-band top, and states are counted down to −12 eV, or −17 for Sn 5s. A shell may have gaps between its marks, so its centre is a mean and needn't be a level. Weight in a distant band can pull a mark far out, and the centre too.", "In reality the 5f states of Cm are much changed by spin–orbit coupling and by correlation, which are left out, so their figures are only a rough guide.", "The shares of the highest filled and the lowest empty state are means over any states that are degenerate with them. Those within 0.3 eV can differ, since a flatter band nearby can outweigh that state.", "The d shell of Cm is wide enough to take in part of the neighbours' states, so its weight in the filled states can be too high.", "These states are calculated without spin–orbit coupling, which would split Sn 5p.", "The remaining notes are on the crystal's structure and ground state.", "Nearly all the compounds of Cm from which the hull is built are copies of like elements' compounds, so a missing competing phase is likelier than usual.", "The gap in r²SCAN is typically 20 to 30% too narrow, by our tests.", "With spin–orbit coupling a gap in r²SCAN is usually too narrow, so it needn't be nearer the real one than the gap without.", "r²SCAN can choose the wrong magnetic order, or give one to a crystal that really has none."], "caution": "Some of these results are doubtful; see the notes after them.", "structure": {"origin_choice": 2, "cell": {"a": 10.583}, "sites": [["Cm", "16c", 0, 0, 0], ["Sn", "16d", 0.5, 0.5, 0.5], ["O", "8a", 0.125, 0.125, 0.125], ["O", "48f", 0.4169, 0.125, 0.125]], "relaxed_in": "r²SCAN", "starting_structure": "a guess, made by putting other elements into another crystal's structure, with its cell estimated from like compounds, by learned potentials and a fit to DFT's volumes"}, "values": {"filled_shells": {"Cm 6d": {"electrons_per_atom": 1.1, "centre_eV": -3.43, "lower_mark_eV": -5.0, "upper_mark_eV": -1.8}, "Cm 5f": {"electrons_per_atom": 7.1, "centre_eV": -1.2, "lower_mark_eV": -2.5, "upper_mark_eV": -0.5}, "Sn 5s": {"electrons_per_atom": 0.6, "centre_eV": -6.97, "lower_mark_eV": -7.9, "upper_mark_eV": -4.5}, "Sn 5p": {"electrons_per_atom": 0.9, "centre_eV": -4.45, "lower_mark_eV": -5.9, "upper_mark_eV": -2.7}, "O 2p": {"electrons_per_atom": 5.0, "centre_eV": -3.0, "lower_mark_eV": -5.4, "upper_mark_eV": -1.3}}, "shares_within_0.3_eV_of_the_valence_band_top_percent": {"Cm 5f": 60, "O 2p": 36, "Cm 6d": 1, "Sn 5p": 1, "the rest": 2}, "shares_within_0.3_eV_of_the_conduction_band_bottom_percent": {"Sn 5s": 32, "O 2p": 14, "Cm 6d": 1, "Cm 5f": 1, "Sn 5p": 1, "the rest": 51}, "shares_of_the_highest_filled_state_percent": {"Cm 5f": 55, "O 2p": 43, "Cm 6d": 1, "the rest": 2}, "shares_of_the_lowest_empty_state_percent": {"Sn 5s": 32, "O 2p": 11, "Cm 6d": 1, "the rest": 56}}, "ground_state": {"method": "r²SCAN", "program": "our DFT code", "energy_above_hull_meV_per_atom": 0, "magnetic_order": "antiferromagnetic"}, "notes_on_the_results": {"notes": ["The rest of the states lies in shells that aren't named, such as most elements' outer s, or in no orbital, as between the atoms. At the conduction-band bottom it is so large that the named shells are a poor description. Most metals' empty p shells aren't projected on, so their neighbours' counts and shares take in part of that weight."]}, "run_times": {"this_property": ["Our DFT code, r²SCAN single point with density of states (22 atoms, 4×4×4 k-mesh, 9×9×9 k-mesh for the density of states, spin-polarised): 95 s on 16 vCPUs (Intel Xeon)."]}}